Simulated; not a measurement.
{"material": "Fm-3m PbSe(100) on P6₃mc AlN(10-10)", "family": "junctions of semiconductors and insulators", "design": {"substrate": "AlN", "film": "PbSe", "fit": 1}, "method": "One abrupt interface between two stoichiometric slabs in vacuum, at 0 K, with the film strained to the substrate. Indices are on the axes of each space group's standard setting. Each crystal was relaxed beforehand in r²SCAN+rVV10 in VASP. The learned potential PET-MAD ranked its faces and endings, and with D3 chose the arrangement, and but for magnetic metals and some other magnets set the film's thinning and inner displacements and each slab's far face, which DFT holds as they are. r²SCAN+rVV10 in our DFT code (PAW, 480 eV, dipole correction) relaxed up to 6 Å on each side of the interface, and the same atoms of each slab alone, for up to three pairs of endings. The values are those of the pair with the highest work of separation less the cost of its two cuts, which is the potential's less what the bare slabs gain in DFT. Band edges are those of the unstrained bulk crystals in HSE06, plus any spin–orbit shift, lined up by the atoms' potentials in each slab's middle, and followed to the interface along any field there. The spin–orbit shifts of PbSe are HSE06's own, on that build. They're how far the whole zone's edges move, against the mean potential, when the coupling is turned on.", "check_against_measurements": {"summary": "The valence offsets were compared with published measurements on 103 pairs, whatever face was measured, and the conduction offsets on 40, many of them derived from measured gaps. They were 0.91 and 0.93 eV off (root mean square). Half of the valence offsets were within 0.38 eV, but 19 missed by over 1 eV, and the worst by 3.9 eV. Sorted afterwards, those with a face that is said to be made neutral by a partly filled plane, or with a warning of a field, did no better than predicting no change, and those with a gap of over 6 eV were about 1.2 eV off. The work and the dipole are unchecked. About a fifth of the library was added after this comparison: most of its magnets, ordered alloys and semimetals, every crystal of over 24 atoms, and those with Pr, Nd or a noble gas.", "properties": {"valence offset": {"bar": "missed, with a mean error in a change of 0.92 eV, against a bar of 0.35 and 1.76 for predicting no change", "least_change_taken_as_resolved": "0.95 eV"}, "conduction offset": {"bar": "missed, with a mean error in a change of 0.70 eV, against a bar of 0.35 and 1.42 for predicting no change", "least_change_taken_as_resolved": "0.95 eV"}}}, "known_limit": "Our DFT code often warns that a k-mesh, which is shifted off Γ, lacks the crystal's symmetry. For 107 bulk crystals with that warning, the HSE06 gaps were within 0.1 eV of VASP's. Its effect on the slabs is untested.", "warnings": ["Nothing tests how far the two crystals would react in time, or whether this interface could be grown. Other faces, endings or oxygen contents can give very different values."], "caution": "Some of these results are doubtful; see the notes after them.", "substrate": {"formula": "AlN", "space_group": "P6_3mc", "lattice_lengths_A": [3.102, 3.102, 4.972], "face": "(10-10)", "cells_in_the_ending": 1, "outer_planes_before_relaxing": "AlN, AlN at 0.9 Å, AlN at 2.7 Å", "on_the_relaxed_bare_face": "each element's outermost atom lies at a depth of 0.0 Å for N and 0.2 Å for Al", "hse06_gap_eV": 5.64, "r2scan_rvv10_gap_without_spin_orbit_coupling_eV": 4.88, "spin_orbit_coupling_included": false, "bare_ionisation_energy_eV": 6.85, "bare_electron_affinity_eV": 1.21}, "film": {"formula": "PbSe", "space_group": "Fm-3m", "lattice_lengths_A": [6.145, 6.145, 6.145], "face": "(100)", "cells_in_the_ending": 1, "outer_planes_before_relaxing": "PbSe, PbSe at 3.1 Å", "on_the_relaxed_bare_face": "each element's outermost atom lies at a depth of 0.0 Å for Se and 0.0 Å for Pb", "note": "The lattice lengths are the unstrained crystal's, and the bare levels the strained film's.", "hse06_gap_eV": 0.15, "r2scan_rvv10_gap_without_spin_orbit_coupling_eV": 0.57, "spin_orbit_coupling_included": true, "bare_ionisation_energy_eV": 4.47, "bare_electron_affinity_eV": 4.32}, "fit": "5 cells of PbSe(100) on 6 of AlN(10-10), with [001] along [1-210], in 92.5 Å² and 248 atoms; the film is strained by +0.9% and −2.9% in the plane and +0.5% along its normal", "values": {"valence_offset_eV": 2.18, "conduction_offset_eV": -3.31, "work_of_separation_J_per_m2": 0.89, "shortest_distance_across_A": 2.43, "interface_dipole_eV": -0.2, "alignment": "straddling (type I), with the lower conduction edge in PbSe and the higher valence edge in PbSe"}, "standard_errors": {}, "definitions": {"valence_offset_eV": "The film's valence edge less the substrate's.", "conduction_offset_eV": "The film's conduction edge less the substrate's.", "work_of_separation_J_per_m2": "The energy to part the interface into two relaxed slabs, with the film still strained.", "shortest_distance_across_A": "The shortest distance between an atom of the substrate and one of the film.", "interface_dipole_eV": "How far joining raises the film's levels against the substrate's, from where a common vacuum level puts them."}, "search": ["the learned potential PET-MAD, with D3's dispersion, relaxed 32 placings, and has a work of separation of 0.94 J/m² for this one", "AlN ends, before relaxing and in one cell of its face, in AlN, AlN at 0.9 Å, AlN at 2.7 Å", "PbSe ends, before relaxing and in one cell of its face, in PbSe, PbSe at 3.1 Å"], "other_endings": [], "bonding": "shortest distance across 2.43 Å (Pb–N, the film's atom first); contacts within 1.17 times their covalent radii and 0.7 Å of both atoms' shortest: Pb–N 2.2 per nm² at 2.43–2.44 Å, Se–Al 3.2 per nm² at 2.51–2.62 Å, Pb–Al 1.1 per nm² at 3.06 Å", "structure": {"cell_A": [[-6.203, 0.0, 0.0], [-3.102, -14.915, 0.0], [0.0, 0.0, 56.0]], "symbols": "Al N Al N Al N Al N Al N Al N Al N Al N Al N Al N Al N Al N Al N Al N Al N Al N Al N Al N Al N Al N Al N Al N Al N Al N Al N Al N Al N Al N Al N Al N Al N Al N Al N Al N Al N Al N Al N Al N Al N Al N Al N Al N Al N Al N Al N Al N Al N Al N Al N Al N Al N Al N Al N Al N Al N Al N Al N Al N Al N Al N Al N Al N Al N Al N Al N Al N Al N Al N Al N Al N Al N Al N Al N Al N Al N Al N Al N Al N Al N Al N Al N Al N Al N Al N Pb Se Pb Se Pb Se Pb Se Pb Se Pb Se Pb Se Pb Se Pb Se Pb Se Pb Se Pb Se Pb Se Pb Se Pb Se Pb Se Pb Se Pb Se Pb Se Pb Se Pb Se Pb Se Pb Se Pb Se Pb Se Pb Se Pb Se Pb Se Pb Se Pb Se Pb Se Pb Se Pb Se Pb Se Pb Se Pb Se Pb Se Pb Se Pb Se Pb Se", "substrate_atoms": 168, "positions_from_the_learned_potential_A": [[-3.1, -5.11, 7.61], [-3.1, -6.86, 7.42], [-4.65, -7.44, 8.18], [-4.65, -9.34, 8.25], [-4.65, -4.99, 10.09], [-4.65, -6.88, 10.06], [-6.2, -7.45, 10.94], [-6.2, -9.36, 10.94], [-3.1, -4.98, 12.74], [-3.1, -6.88, 12.74], [-4.65, -7.47, 13.63], [-4.65, -9.36, 13.63], [-4.65, -4.98, 15.42], [-4.65, -6.88, 15.42], [-6.2, -7.47, 16.32], [-6.2, -9.36, 16.32], [-3.1, -4.98, 18.11], [-3.1, -6.88, 18.11], [-4.65, -7.47, 19.01], [-4.65, -9.36, 19.01], [-4.65, -4.98, 20.79], [-4.65, -6.87, 20.79], [-6.18, -7.48, 21.67], [-6.18, -9.37, 21.69], [-3.13, -4.95, 23.56], [-3.13, -6.85, 23.51], [-4.64, -7.52, 24.36], [-4.65, -9.37, 24.39], [-3.1, -0.13, 7.61], [-3.1, -1.88, 7.42], [-4.65, -2.47, 8.18], [-4.65, -4.37, 8.25], [-4.65, -0.02, 10.09], [-4.65, -1.91, 10.06], [-6.2, -2.48, 10.94], [-6.2, -4.39, 10.94], [-3.1, -0.01, 12.74], [-3.1, -1.91, 12.74], [-4.65, -2.49, 13.63], [-4.65, -4.39, 13.63], [-4.65, -0.01, 15.42], [-4.65, -1.91, 15.42], [-6.2, -2.49, 16.32], [-6.2, -4.39, 16.32], [-3.1, -0.01, 18.11], [-3.1, -1.91, 18.11], [-4.65, -2.49, 19.01], [-4.65, -4.39, 19.01], [-7.75, -14.91, 20.78], [-4.65, -1.89, 20.79], [-6.19, -2.51, 21.64], [-6.19, -4.39, 21.69], [-6.22, -14.92, 23.46], [-3.11, -1.89, 23.5], [-4.68, -2.44, 24.33], [-4.67, -4.29, 24.42], [-6.21, -5.11, 7.61], [-6.2, -6.86, 7.42], [-1.55, -7.44, 8.18], [-7.76, -9.34, 8.25], [-1.55, -4.99, 10.09], [-1.55, -6.88, 10.06], [-3.1, -7.45, 10.94], [-3.1, -9.36, 10.94], [-6.2, -4.98, 12.74], [-6.2, -6.88, 12.74], [-7.75, -7.47, 13.63], [-7.75, -9.36, 13.63], [-1.55, -4.98, 15.42], [-1.55, -6.88, 15.42], [-3.1, -7.47, 16.32], [-3.1, -9.36, 16.32], [-6.2, -4.98, 18.11], [-6.2, -6.88, 18.11], [-7.75, -7.47, 19.01], [-7.75, -9.36, 19.01], [-1.55, -4.98, 20.81], [-1.55, -6.88, 20.82], [-3.11, -7.47, 21.67], [-3.12, -9.36, 21.69], [-6.18, -4.96, 23.52], [-6.15, -6.85, 23.5], [-7.74, -7.56, 24.1], [-7.75, -9.32, 24.23], [-6.21, -0.13, 7.61], [-6.2, -1.88, 7.42], [-1.55, -2.47, 8.18], [-1.55, -4.37, 8.25], [-1.55, -0.02, 10.09], [-1.55, -1.91, 10.06], [-3.1, -2.48, 10.94], [-3.1, -4.39, 10.94], [-6.2, -0.01, 12.74], [-6.2, -1.91, 12.74], [-1.55, -2.49, 13.63], [-1.55, -4.39, 13.63], [-1.55, -0.01, 15.42], [-1.55, -1.91, 15.42], [-3.1, -2.49, 16.32], [-3.1, -4.39, 16.32], [-6.2, -0.01, 18.11], [-6.2, -1.91, 18.11], [-1.55, -2.49, 19.01], [-1.55, -4.39, 19.01], [-1.55, -0.01, 20.78], [-1.56, -1.91, 20.8], [-3.12, -2.51, 21.66], [-3.12, -4.39, 21.71], [-6.19, -0.01, 23.46], [-6.22, -1.89, 23.45], [-1.55, -2.67, 24.07], [-1.54, -4.43, 24.3], [-3.1, -10.08, 7.61], [-3.1, -11.83, 7.42], [-4.65, -12.41, 8.18], [-4.65, -14.31, 8.25], [-4.65, -9.97, 10.09], [-4.65, -11.85, 10.06], [-6.2, -12.43, 10.94], [-6.2, -14.33, 10.94], [-3.1, -9.95, 12.74], [-3.1, -11.85, 12.74], [-4.65, -12.44, 13.63], [-4.65, -14.34, 13.63], [-4.65, -9.95, 15.42], [-4.65, -11.85, 15.42], [-6.2, -12.44, 16.32], [-6.2, -14.34, 16.32], [-3.1, -9.95, 18.11], [-3.1, -11.85, 18.11], [-4.65, -12.44, 19.01], [-4.65, -14.34, 19.01], [-4.65, -9.94, 20.79], [-4.65, -11.84, 20.79], [-6.18, -12.44, 21.66], [-6.2, -14.33, 21.66], [-3.1, -9.94, 23.52], [-3.14, -11.84, 23.52], [-4.65, -12.58, 24.35], [-4.65, -14.41, 24.3], [-6.21, -10.08, 7.61], [-6.2, -11.83, 7.42], [-7.75, -12.41, 8.18], [-7.76, -14.31, 8.25], [-7.76, -9.97, 10.09], [-7.76, -11.85, 10.06], [-3.1, -12.43, 10.94], [-3.1, -14.33, 10.94], [-6.2, -9.95, 12.74], [-6.2, -11.85, 12.74], [-7.75, -12.44, 13.63], [-7.75, -14.34, 13.63], [-7.75, -9.95, 15.42], [-7.75, -11.85, 15.42], [-3.1, -12.44, 16.32], [-3.1, -14.34, 16.32], [-6.2, -9.95, 18.11], [-6.2, -11.85, 18.11], [-7.75, -12.44, 19.01], [-7.75, -14.34, 19.01], [-7.75, -9.93, 20.81], [-7.75, -11.84, 20.82], [-3.12, -12.44, 21.66], [-3.11, -14.33, 21.66], [-6.19, -9.94, 23.51], [-6.15, -11.84, 23.52], [-7.75, -12.53, 24.08], [-7.75, -14.29, 24.25], [-1.82, -4.01, 48.55], [-4.91, -4.01, 48.58], [-4.91, -4.0, 45.68], [-1.81, -4.01, 45.66], [-1.82, -4.0, 42.46], [-4.92, -4.0, 42.46], [-4.92, -4.0, 39.38], [-1.82, -4.0, 39.38], [-1.82, -4.0, 36.29], [-4.92, -4.0, 36.29], [-4.92, -4.0, 33.2], [-1.82, -4.0, 33.2], [-1.96, -3.91, 30.12], [-5.01, -4.04, 30.24], [-5.13, -4.17, 26.86], [-2.31, -3.74, 27.31], [-4.93, -6.99, 48.55], [-1.81, -6.99, 48.58], [-1.81, -6.99, 45.68], [-4.91, -6.99, 45.66], [-4.92, -6.98, 42.46], [-1.82, -6.98, 42.46], [-1.82, -6.98, 39.38], [-4.92, -6.98, 39.38], [-4.92, -6.98, 36.29], [-1.82, -6.98, 36.29], [-1.82, -6.98, 33.2], [-4.92, -6.98, 33.2], [-4.9, -7.02, 30.14], [-1.68, -6.96, 29.77], [-1.74, -6.37, 26.92], [-4.51, -7.02, 26.81], [-4.93, -12.95, 48.55], [-8.02, -12.96, 48.58], [-8.01, -12.95, 45.68], [-4.91, -12.95, 45.66], [-4.92, -12.95, 42.46], [-8.02, -12.95, 42.46], [-8.02, -12.95, 39.38], [-4.92, -12.95, 39.38], [-4.92, -12.95, 36.29], [-8.02, -12.95, 36.29], [-8.02, -12.95, 33.2], [-4.92, -12.95, 33.2], [-4.86, -12.91, 30.23], [-7.98, -13.01, 30.18], [-7.85, -12.96, 27.28], [-4.64, -12.72, 26.96], [-8.03, -9.97, 48.55], [-4.91, -9.97, 48.58], [-4.91, -9.97, 45.68], [-8.01, -9.97, 45.66], [-8.02, -9.97, 42.46], [-4.92, -9.97, 42.46], [-4.92, -9.97, 39.38], [-8.02, -9.97, 39.38], [-8.02, -9.97, 36.29], [-4.92, -9.97, 36.29], [-4.92, -9.97, 33.2], [-8.02, -9.97, 33.2], [-7.96, -9.96, 29.94], [-4.88, -9.95, 30.2], [-4.74, -9.81, 26.76], [-7.87, -10.17, 27.13], [-4.93, -1.02, 48.55], [-1.81, -1.02, 48.58], [-1.81, -1.02, 45.68], [-4.91, -1.02, 45.66], [-4.92, -1.02, 42.46], [-1.82, -1.02, 42.46], [-1.82, -1.02, 39.38], [-4.92, -1.02, 39.38], [-4.92, -1.02, 36.29], [-1.82, -1.02, 36.29], [-1.82, -1.02, 33.2], [-4.92, -1.02, 33.2], [-4.99, -1.16, 30.01], [-1.75, -0.97, 30.12], [-1.68, -0.54, 26.46], [-5.05, -1.33, 26.65]], "relaxed_positions_A": [[-3.1, -5.11, 7.61], [-3.1, -6.86, 7.42], [-4.65, -7.44, 8.18], [-4.65, -9.34, 8.25], [-4.65, -4.99, 10.09], [-4.65, -6.88, 10.06], [-6.2, -7.45, 10.94], [-6.2, -9.36, 10.94], [-3.1, -4.98, 12.74], [-3.1, -6.88, 12.74], [-4.65, -7.47, 13.63], [-4.65, -9.36, 13.63], [-4.65, -4.98, 15.42], [-4.65, -6.88, 15.42], [-6.2, -7.47, 16.32], [-6.2, -9.36, 16.32], [-3.1, -4.98, 18.11], [-3.1, -6.88, 18.11], [-4.65, -7.47, 19.01], [-4.65, -9.36, 19.01], [-4.65, -4.98, 20.8], [-4.65, -6.87, 20.79], [-6.19, -7.47, 21.69], [-6.19, -9.36, 21.69], [-3.13, -4.94, 23.56], [-3.14, -6.84, 23.52], [-4.66, -7.51, 24.38], [-4.66, -9.35, 24.4], [-3.1, -0.13, 7.61], [-3.1, -1.88, 7.42], [-4.65, -2.47, 8.18], [-4.65, -4.37, 8.25], [-4.65, -0.02, 10.09], [-4.65, -1.91, 10.06], [-6.2, -2.48, 10.94], [-6.2, -4.39, 10.94], [-3.1, -0.01, 12.74], [-3.1, -1.91, 12.74], [-4.65, -2.49, 13.63], [-4.65, -4.39, 13.63], [-4.65, -0.01, 15.42], [-4.65, -1.91, 15.42], [-6.2, -2.49, 16.32], [-6.2, -4.39, 16.32], [-3.1, -0.01, 18.11], [-3.1, -1.91, 18.11], [-4.65, -2.49, 19.01], [-4.65, -4.39, 19.01], [-7.76, -14.91, 20.79], [-4.66, -1.89, 20.79], [-6.19, -2.51, 21.66], [-6.19, -4.39, 21.69], [-6.22, -14.91, 23.47], [-3.11, -1.88, 23.48], [-4.67, -2.44, 24.35], [-4.67, -4.28, 24.43], [-6.21, -5.11, 7.61], [-6.2, -6.86, 7.42], [-1.55, -7.44, 8.18], [-7.76, -9.34, 8.25], [-1.55, -4.99, 10.09], [-1.55, -6.88, 10.06], [-3.1, -7.45, 10.94], [-3.1, -9.36, 10.94], [-6.2, -4.98, 12.74], [-6.2, -6.88, 12.74], [-7.75, -7.47, 13.63], [-7.75, -9.36, 13.63], [-1.55, -4.98, 15.42], [-1.55, -6.88, 15.42], [-3.1, -7.47, 16.32], [-3.1, -9.36, 16.32], [-6.2, -4.98, 18.11], [-6.2, -6.88, 18.11], [-7.75, -7.47, 19.01], [-7.75, -9.36, 19.01], [-1.55, -4.97, 20.82], [-1.55, -6.88, 20.82], [-3.12, -7.47, 21.69], [-3.12, -9.36, 21.69], [-6.18, -4.94, 23.54], [-6.16, -6.84, 23.51], [-7.75, -7.53, 24.14], [-7.75, -9.3, 24.22], [-6.21, -0.13, 7.61], [-6.2, -1.88, 7.42], [-1.55, -2.47, 8.18], [-1.55, -4.37, 8.25], [-1.55, -0.02, 10.09], [-1.55, -1.91, 10.06], [-3.1, -2.48, 10.94], [-3.1, -4.39, 10.94], [-6.2, -0.01, 12.74], [-6.2, -1.91, 12.74], [-1.55, -2.49, 13.63], [-1.55, -4.39, 13.63], [-1.55, -0.01, 15.42], [-1.55, -1.91, 15.42], [-3.1, -2.49, 16.32], [-3.1, -4.39, 16.32], [-6.2, -0.01, 18.11], [-6.2, -1.91, 18.11], [-1.55, -2.49, 19.01], [-1.55, -4.39, 19.01], [-1.55, -0.01, 20.79], [-1.56, -1.91, 20.8], [-3.12, -2.51, 21.67], [-3.12, -4.39, 21.7], [-6.19, 0.01, 23.47], [-6.21, -1.88, 23.47], [-1.56, -2.64, 24.12], [-1.55, -4.4, 24.27], [-3.1, -10.08, 7.61], [-3.1, -11.83, 7.42], [-4.65, -12.41, 8.18], [-4.65, -14.31, 8.25], [-4.65, -9.97, 10.09], [-4.65, -11.85, 10.06], [-6.2, -12.43, 10.94], [-6.2, -14.33, 10.94], [-3.1, -9.95, 12.74], [-3.1, -11.85, 12.74], [-4.65, -12.44, 13.63], [-4.65, -14.34, 13.63], [-4.65, -9.95, 15.42], [-4.65, -11.85, 15.42], [-6.2, -12.44, 16.32], [-6.2, -14.34, 16.32], [-3.1, -9.95, 18.11], [-3.1, -11.85, 18.11], [-4.65, -12.44, 19.01], [-4.65, -14.34, 19.01], [-4.65, -9.94, 20.8], [-4.65, -11.84, 20.79], [-6.19, -12.44, 21.68], [-6.2, -14.33, 21.66], [-3.11, -9.92, 23.54], [-3.15, -11.83, 23.53], [-4.66, -12.57, 24.38], [-4.65, -14.39, 24.3], [-6.21, -10.08, 7.61], [-6.2, -11.83, 7.42], [-7.75, -12.41, 8.18], [-7.76, -14.31, 8.25], [-7.76, -9.97, 10.09], [-7.76, -11.85, 10.06], [-3.1, -12.43, 10.94], [-3.1, -14.33, 10.94], [-6.2, -9.95, 12.74], [-6.2, -11.85, 12.74], [-7.75, -12.44, 13.63], [-7.75, -14.34, 13.63], [-7.75, -9.95, 15.42], [-7.75, -11.85, 15.42], [-3.1, -12.44, 16.32], [-3.1, -14.34, 16.32], [-6.2, -9.95, 18.11], [-6.2, -11.85, 18.11], [-7.75, -12.44, 19.01], [-7.75, -14.34, 19.01], [-7.76, -9.93, 20.82], [-7.76, -11.84, 20.82], [-3.12, -12.44, 21.68], [-3.11, -14.32, 21.66], [-6.2, -9.92, 23.53], [-6.16, -11.83, 23.52], [-7.76, -12.5, 24.11], [-7.75, -14.26, 24.22], [-1.77, -4.03, 48.58], [-4.86, -4.03, 48.62], [-4.85, -4.03, 45.71], [-1.75, -4.03, 45.69], [-1.76, -4.03, 42.5], [-4.86, -4.03, 42.5], [-4.86, -4.03, 39.41], [-1.76, -4.03, 39.41], [-1.76, -4.03, 36.33], [-4.86, -4.03, 36.33], [-4.86, -4.03, 33.24], [-1.76, -4.03, 33.24], [-1.85, -3.91, 30.15], [-4.91, -4.06, 30.26], [-4.96, -4.12, 26.96], [-1.98, -3.87, 27.34], [-4.87, -7.02, 48.58], [-1.76, -7.02, 48.62], [-1.75, -7.01, 45.71], [-4.86, -7.02, 45.69], [-4.86, -7.01, 42.5], [-1.76, -7.01, 42.5], [-1.76, -7.01, 39.41], [-4.86, -7.01, 39.41], [-4.86, -7.01, 36.33], [-1.76, -7.01, 36.33], [-1.76, -7.01, 33.24], [-4.86, -7.01, 33.24], [-4.86, -7.04, 30.22], [-1.73, -7.0, 29.86], [-1.77, -6.61, 27.05], [-4.7, -7.03, 26.85], [-4.87, -12.98, 48.58], [-7.96, -12.98, 48.62], [-7.96, -12.98, 45.71], [-4.86, -12.98, 45.69], [-4.86, -12.98, 42.5], [-7.96, -12.98, 42.5], [-7.96, -12.98, 39.41], [-4.86, -12.98, 39.41], [-4.86, -12.98, 36.33], [-7.96, -12.98, 36.33], [-7.96, -12.98, 33.24], [-4.86, -12.98, 33.24], [-4.84, -12.94, 30.28], [-7.93, -13.03, 30.2], [-7.86, -12.96, 27.32], [-4.74, -12.77, 26.99], [-7.97, -10.0, 48.58], [-4.86, -10.0, 48.62], [-4.85, -10.0, 45.71], [-7.96, -10.0, 45.69], [-7.96, -9.99, 42.5], [-4.86, -9.99, 42.5], [-4.86, -9.99, 39.41], [-7.96, -9.99, 39.41], [-7.96, -9.99, 36.33], [-4.86, -9.99, 36.33], [-4.86, -9.99, 33.24], [-7.96, -9.99, 33.24], [-7.94, -9.98, 30.03], [-4.84, -9.97, 30.22], [-4.72, -9.83, 26.79], [-7.89, -10.15, 27.17], [-4.87, -1.05, 48.58], [-1.76, -1.05, 48.62], [-1.75, -1.05, 45.71], [-4.86, -1.05, 45.69], [-4.86, -1.04, 42.5], [-1.76, -1.04, 42.5], [-1.76, -1.04, 39.41], [-4.86, -1.04, 39.41], [-4.86, -1.04, 36.33], [-1.76, -1.04, 36.33], [-1.76, -1.04, 33.24], [-4.86, -1.04, 33.24], [-4.89, -1.17, 30.11], [-1.74, -0.97, 30.11], [-1.62, -0.57, 26.47], [-4.82, -1.29, 26.66]], "largest_force_eV_per_A": 0.051}, "notes_on_the_results": {"warnings": ["Spin–orbit coupling may close or invert PbSe's gap, so its edges may be out by a few tenths of an eV.", "The comparison with measurements had no search of the whole zone, and took every spin–orbit shift from r²SCAN, so it doesn't test how the edges of PbSe are found here."]}, "run_times": ["structure search with the learned potential PET-MAD and D3 (248 atoms): 635 s on 16 vCPUs (AMD EPYC).", "r²SCAN+rVV10 potentials and edges of a bulk crystal in our DFT code, 2 runs (2 to 4 atoms): 4 s each on 16 vCPUs (AMD EPYC).", "HSE06 band edges of a bulk crystal in our DFT code, 2 runs (2 to 4 atoms): 6 to 8 s each on 16 vCPUs (AMD EPYC, Intel Xeon).", "r²SCAN+rVV10 relaxation of a slab in our DFT code, 3 runs (80 to 248 atoms): 133 to 2,579 s each on 16 vCPUs (AMD EPYC).", "r²SCAN+rVV10 single point of a slab in our DFT code, 3 runs (80 to 248 atoms): 64 to 451 s each on 16 vCPUs (AMD EPYC).", "HSE06 band edges of AlN, at listed points and over the zone, in our DFT code (4 atoms): 10 s on 16 vCPUs (AMD EPYC).", "HSE06 band edges of PbSe, at listed points and over the zone, in our DFT code (2 atoms): 9 s on 16 vCPUs (Intel Xeon).", "HSE06 band edges of PbSe over the zone, without and with spin–orbit coupling, each started from r²SCAN, in our DFT code (2 atoms): 41 s on 16 vCPUs (Intel Xeon)."]}